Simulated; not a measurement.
{"series": "Guests on As's site in Al2SbAs (P-4m2)", "what_changes": "the guest", "about": "These values are gathered from the members' own records, and the series may have further members that aren't given here. A pair of members is compared in the methods that have both. The methods disagree on it if two put it in opposite orders, each by more than any stated margin, and it's otherwise too close to tell if one is within that margin. Signs are counted likewise. A percentage is null where the mean size is within the margin. Agreement between methods doesn't show that they're right.", "quantities": [{"quantity": "the donor level, at which it stops being positive, in eV below the conduction-band bottom", "methods_and_checks": ["Each member is one guest atom in a supercell at one k-point, corrected for the cell's size, and usually by a larger cell in r²SCAN, which in narrow gaps has four. With VASP its structures were searched for in PBEsol and relaxed in r²SCAN, with rVV10 where that is named. The hybrids HSE06 and DD-RSH-CAM, in our DFT code, start mainly from those and from each other's, and r²SCAN's levels are set against HSE06's band edges, so the three aren't independent. Spin–orbit coupling is left out. Where an element has several sites, members may be on different ones. A value that isn't settled is left out, and the members' own records have further doubts. On 104 measured levels r²SCAN was 14% of the gap off on average, which passed our mark. It missed on 3d metals on a site and in Ge. On 105 measured levels HSE06 was 13% of the gap off on average, which passed our mark. It missed on 3d metals on a site, on interstitials and in Ge. On 98 measured levels DD-RSH-CAM was 16% of the gap off on average, which passed our mark. It missed on 3d metals on a site, on interstitials, in Ge, on single acceptors, on interstitial hydrogen and on 3d metals. The tests of the method as it's run here weren't blind: the calculation, and our rules for which values count, were refined after results on those cases had been seen, though nothing was fitted to them. In earlier blind tests against measurement, all three passed our mark on hydrogen and missed it on single donors, and r²SCAN passed it on 3d metals and missed it on single acceptors. A level in the gap is never negative, so the tally of signs says nothing here."], "members": [{"member": "H", "note": "It is (+2/0) in each method.", "r²SCAN+rVV10": 0.96, "HSE06": 0.93, "DD-RSH-CAM": 1.01}, {"member": "B", "note": "None is counted, though there may be one, in each method."}, {"member": "C", "note": "None was found in each method."}, {"member": "N", "note": "None was found in each method."}, {"member": "O", "note": "It is (+1/−1) in each method.", "r²SCAN+rVV10": 0.59, "HSE06": 0.59, "DD-RSH-CAM": 0.67}, {"member": "F", "note": "It is (+2/0) in each method.", "r²SCAN+rVV10": 0.98, "HSE06": 0.93, "DD-RSH-CAM": 1.01}, {"member": "Si", "note": "None was found in each method."}, {"member": "P", "note": "None was found in each method."}, {"member": "S", "note": "A hydrogen-like model gives it in each method.", "r²SCAN+rVV10": 0.02, "HSE06": 0.02, "DD-RSH-CAM": 0.02}, {"member": "Cl", "note": "It is (+2/0) in each method.", "r²SCAN+rVV10": 0.6, "HSE06": 0.59, "DD-RSH-CAM": 0.67}, {"member": "Ge", "note": "None was found in each method."}, {"member": "Se", "note": "A hydrogen-like model gives it in each method.", "r²SCAN+rVV10": 0.02, "HSE06": 0.02, "DD-RSH-CAM": 0.02}, {"member": "Sn", "note": "None is counted, though there may be one, in r²SCAN+rVV10 and HSE06. It isn't settled in DD-RSH-CAM. At a charge of +1 the larger supercell gave no usable energy for its lowest state."}, {"member": "Te", "note": "A hydrogen-like model gives it in each method.", "r²SCAN+rVV10": 0.02, "HSE06": 0.02, "DD-RSH-CAM": 0.02}, {"member": "I", "note": "A hydrogen-like model gives it in r²SCAN+rVV10 and HSE06. It isn't settled in DD-RSH-CAM.", "r²SCAN+rVV10": 0.02, "HSE06": 0.02}, {"member": "Bi", "note": "None was found in each method."}], "agreement": {"margin": 0.05, "all methods": {"on_each_member's_sign": {"agree": 4, "disagree": 0, "too_close_to_tell": 4}, "on_each_pair's_order": {"agree": 20, "disagree": 0, "too_close_to_tell": 8}}, "HSE06 against r²SCAN+rVV10": {"on_each_member's_sign": {"agree": 4, "disagree": 0, "too_close_to_tell": 4}, "on_each_pair's_order": {"agree": 20, "disagree": 0, "too_close_to_tell": 8}, "mean_difference": -0.0112, "mean_absolute_difference_as_percent_of_the_mean_size": 2.8, "mean_absolute_difference_in_changes_between_members_as_percent_of_their_mean_size": 3.9}, "DD-RSH-CAM against r²SCAN+rVV10": {"on_each_member's_sign": {"agree": 4, "disagree": 0, "too_close_to_tell": 3}, "on_each_pair's_order": {"agree": 16, "disagree": 0, "too_close_to_tell": 5}, "mean_difference": 0.0329, "mean_absolute_difference_as_percent_of_the_mean_size": 7.2, "mean_absolute_difference_in_changes_between_members_as_percent_of_their_mean_size": 8.1}}}, {"quantity": "the acceptor level, at which it turns negative, in eV above the valence-band top", "methods_and_checks": ["Each member is one guest atom in a supercell at one k-point, corrected for the cell's size, and usually by a larger cell in r²SCAN, which in narrow gaps has four. With VASP its structures were searched for in PBEsol and relaxed in r²SCAN, with rVV10 where that is named. The hybrids HSE06 and DD-RSH-CAM, in our DFT code, start mainly from those and from each other's, and r²SCAN's levels are set against HSE06's band edges, so the three aren't independent. Spin–orbit coupling is left out. Where an element has several sites, members may be on different ones. A value that isn't settled is left out, and the members' own records have further doubts. On 104 measured levels r²SCAN was 14% of the gap off on average, which passed our mark. It missed on 3d metals on a site and in Ge. On 105 measured levels HSE06 was 13% of the gap off on average, which passed our mark. It missed on 3d metals on a site, on interstitials and in Ge. On 98 measured levels DD-RSH-CAM was 16% of the gap off on average, which passed our mark. It missed on 3d metals on a site, on interstitials, in Ge, on single acceptors, on interstitial hydrogen and on 3d metals. The tests of the method as it's run here weren't blind: the calculation, and our rules for which values count, were refined after results on those cases had been seen, though nothing was fitted to them. In earlier blind tests against measurement, all three passed our mark on hydrogen and missed it on single donors, and r²SCAN passed it on 3d metals and missed it on single acceptors. A level in the gap is never negative, so the tally of signs says nothing here."], "members": [{"member": "H", "note": "It is (0/−2) in HSE06 and DD-RSH-CAM.", "r²SCAN+rVV10": 1.3, "HSE06": 1.29, "DD-RSH-CAM": 1.31}, {"member": "B", "note": "A spread carrier makes it less sure in HSE06 and DD-RSH-CAM. It isn't settled in r²SCAN+rVV10.", "HSE06": 0.26, "DD-RSH-CAM": 0.3}, {"member": "C", "note": "A hydrogen-like model gives it in r²SCAN+rVV10. A spread carrier makes it less sure in HSE06 and DD-RSH-CAM.", "r²SCAN+rVV10": 0.05, "HSE06": 0.08, "DD-RSH-CAM": 0.16}, {"member": "N", "note": "None was found in each method."}, {"member": "O", "note": "It is (+1/−1) in each method.", "r²SCAN+rVV10": 0.74, "HSE06": 0.75, "DD-RSH-CAM": 0.75}, {"member": "F", "note": "None is counted, though there may be one, in each method."}, {"member": "Si", "note": "It is probably shallower than is given in r²SCAN+rVV10. A spread carrier makes it less sure in HSE06 and DD-RSH-CAM.", "r²SCAN+rVV10": 0.11, "HSE06": 0.19, "DD-RSH-CAM": 0.26}, {"member": "P", "note": "None was found in each method."}, {"member": "S", "note": "None is counted, though there may be one, in each method."}, {"member": "Cl", "note": "None was found in each method."}, {"member": "Ge", "note": "It is probably shallower than is given in r²SCAN+rVV10. A spread carrier makes it less sure in HSE06 and DD-RSH-CAM.", "r²SCAN+rVV10": 0.12, "HSE06": 0.2, "DD-RSH-CAM": 0.28}, {"member": "Se", "note": "None was found in each method."}, {"member": "Br", "note": "None is counted, though there may be one, in each method."}, {"member": "Sn", "note": "At a charge of +1 the larger supercell gave no usable energy for its lowest state.", "r²SCAN+rVV10": 0.52, "HSE06": 0.42, "DD-RSH-CAM": 0.48}, {"member": "Te", "note": "None is counted, though there may be one, in each method."}, {"member": "I", "note": "None is counted, though there may be one, in each method."}, {"member": "Bi", "note": "None was found in each method."}], "agreement": {"margin": 0.05, "all methods": {"on_each_member's_sign": {"agree": 6, "disagree": 0, "too_close_to_tell": 1}, "on_each_pair's_order": {"agree": 18, "disagree": 0, "too_close_to_tell": 3}}, "DD-RSH-CAM against HSE06": {"on_each_member's_sign": {"agree": 7, "disagree": 0}, "on_each_pair's_order": {"agree": 18, "disagree": 0, "too_close_to_tell": 3}, "mean_difference": 0.05, "mean_absolute_difference_as_percent_of_the_mean_size": 11.0, "mean_absolute_difference_in_changes_between_members_as_percent_of_their_mean_size": 7.8}, "r²SCAN+rVV10 against HSE06": {"on_each_member's_sign": {"agree": 5, "disagree": 0, "too_close_to_tell": 1}, "on_each_pair's_order": {"agree": 14, "disagree": 0, "too_close_to_tell": 1}, "mean_difference": -0.015, "mean_absolute_difference_as_percent_of_the_mean_size": 10.6, "mean_absolute_difference_in_changes_between_members_as_percent_of_their_mean_size": 15.0}}}, {"quantity": "formation energy from the elements at 0 K, with the Fermi level in mid-gap, in eV", "methods_and_checks": ["The guest comes from its element at 0 K, and any atom that it replaces returns to its own, so no compound limits their chemical potentials. The Fermi level is in the middle of HSE06's gap, and each method has its own lowest charge there. The elements have r²SCAN's structures and magnetic orders in each method, but for weak moments and moves worth under 0.05 eV, and any change that r²SCAN found in a larger supercell is added in each. Unless it's noted otherwise, the r²SCAN and rev-vdW-DF2 values are VASP's, shifted by our DFT code's difference from it on single points in r²SCAN. The HSE06 value comes from the same code and supercells as its levels, with no dispersion forces. The rev-vdW-DF2 value comes from single points in VASP on r²SCAN's structures and spins, at each charge within 0.5 eV of the lowest in r²SCAN. HSE06's and rev-vdW-DF2's formation energies haven't been checked against measurements."], "members": [{"member": "H", "r²SCAN+rVV10": 3.39, "HSE06": 3.4, "rev-vdW-DF2": 2.82}, {"member": "B", "r²SCAN+rVV10": 3.29, "HSE06": 3.25, "rev-vdW-DF2": 2.76}, {"member": "C", "r²SCAN+rVV10": 2.28, "HSE06": 2.38, "rev-vdW-DF2": 1.83}, {"member": "N", "r²SCAN+rVV10": 0.57, "HSE06": 0.89, "rev-vdW-DF2": 0.11}, {"member": "O", "note": "The charge in mid-gap is +1 in r²SCAN+rVV10, +1 in HSE06, −1 in rev-vdW-DF2.", "r²SCAN+rVV10": -1.25, "HSE06": -0.97, "rev-vdW-DF2": -1.65}, {"member": "F", "r²SCAN+rVV10": -1.5, "HSE06": -1.31, "rev-vdW-DF2": -1.81}, {"member": "Si", "r²SCAN+rVV10": 1.8, "HSE06": 1.73, "rev-vdW-DF2": 1.54}, {"member": "P", "r²SCAN+rVV10": -0.08, "HSE06": -0.09, "rev-vdW-DF2": -0.17}, {"member": "S", "r²SCAN+rVV10": -0.36, "HSE06": -0.26, "rev-vdW-DF2": -0.47}, {"member": "Cl", "note": "The charge in mid-gap is +2 in r²SCAN+rVV10, +2 in HSE06, 0 in rev-vdW-DF2.", "r²SCAN+rVV10": 0.76, "HSE06": 1.06, "rev-vdW-DF2": 0.55}, {"member": "Ge", "r²SCAN+rVV10": 1.53, "HSE06": 1.5, "rev-vdW-DF2": 1.34}, {"member": "Se", "r²SCAN+rVV10": -0.28, "HSE06": -0.24, "rev-vdW-DF2": -0.27}, {"member": "Br", "r²SCAN+rVV10": 1.26, "HSE06": 1.33, "rev-vdW-DF2": 1.17}, {"member": "Sn", "note": "At a charge of +1 the larger supercell gave no usable energy for its lowest state.", "r²SCAN+rVV10": 2.04, "HSE06": 2.02, "rev-vdW-DF2": 1.89}, {"member": "Te", "r²SCAN+rVV10": 0.24, "HSE06": 0.23, "rev-vdW-DF2": 0.33}, {"member": "I", "r²SCAN+rVV10": 1.63, "HSE06": 1.69, "rev-vdW-DF2": 1.59}, {"member": "Bi", "r²SCAN+rVV10": 1.24, "HSE06": 1.2, "rev-vdW-DF2": 1.26}], "agreement": {"margin": 0.1, "all methods": {"on_each_member's_sign": {"agree": 16, "disagree": 0, "too_close_to_tell": 1}, "on_each_pair's_order": {"agree": 127, "disagree": 1, "too_close_to_tell": 8}}, "HSE06 against r²SCAN+rVV10": {"on_each_member's_sign": {"agree": 16, "disagree": 0, "too_close_to_tell": 1}, "on_each_pair's_order": {"agree": 131, "disagree": 0, "too_close_to_tell": 5}, "mean_difference": 0.0735, "mean_absolute_difference_as_percent_of_the_mean_size": 7.2, "mean_absolute_difference_in_changes_between_members_as_percent_of_their_mean_size": 8.5}, "rev-vdW-DF2 against r²SCAN+rVV10": {"on_each_member's_sign": {"agree": 16, "disagree": 0, "too_close_to_tell": 1}, "on_each_pair's_order": {"agree": 127, "disagree": 1, "too_close_to_tell": 8}, "mean_difference": -0.22, "mean_absolute_difference_as_percent_of_the_mean_size": 16.9, "mean_absolute_difference_in_changes_between_members_as_percent_of_their_mean_size": 14.5}}}, {"quantity": "its charge with the Fermi level in mid-gap", "methods_and_checks": ["Each member is one guest atom in a supercell at one k-point, corrected for the cell's size, and usually by a larger cell in r²SCAN, which in narrow gaps has four. With VASP its structures were searched for in PBEsol and relaxed in r²SCAN, with rVV10 where that is named. The hybrids HSE06 and DD-RSH-CAM, in our DFT code, start mainly from those and from each other's, and r²SCAN's levels are set against HSE06's band edges, so the three aren't independent. Spin–orbit coupling is left out. Where an element has several sites, members may be on different ones. A value that isn't settled is left out, and the members' own records have further doubts. On 104 measured levels r²SCAN was 14% of the gap off on average, which passed our mark. It missed on 3d metals on a site and in Ge. On 105 measured levels HSE06 was 13% of the gap off on average, which passed our mark. It missed on 3d metals on a site, on interstitials and in Ge. On 98 measured levels DD-RSH-CAM was 16% of the gap off on average, which passed our mark. It missed on 3d metals on a site, on interstitials, in Ge, on single acceptors, on interstitial hydrogen and on 3d metals. The tests of the method as it's run here weren't blind: the calculation, and our rules for which values count, were refined after results on those cases had been seen, though nothing was fitted to them. In earlier blind tests against measurement, all three passed our mark on hydrogen and missed it on single donors, and r²SCAN passed it on 3d metals and missed it on single acceptors. In the tallies, a charge of 0 or two equal charges count as too close to tell."], "members": [{"member": "H", "r²SCAN+rVV10": 0.0, "HSE06": 0.0, "DD-RSH-CAM": 0.0}, {"member": "B", "r²SCAN+rVV10": -2.0, "HSE06": -2.0, "DD-RSH-CAM": -2.0}, {"member": "C", "r²SCAN+rVV10": -1.0, "HSE06": -1.0, "DD-RSH-CAM": -1.0}, {"member": "N", "r²SCAN+rVV10": 0.0, "HSE06": 0.0, "DD-RSH-CAM": 0.0}, {"member": "O", "r²SCAN+rVV10": 1.0, "HSE06": 1.0, "DD-RSH-CAM": 1.0}, {"member": "F", "r²SCAN+rVV10": 0.0, "HSE06": 0.0, "DD-RSH-CAM": 0.0}, {"member": "Si", "r²SCAN+rVV10": -1.0, "HSE06": -1.0, "DD-RSH-CAM": -1.0}, {"member": "P", "r²SCAN+rVV10": 0.0, "HSE06": 0.0, "DD-RSH-CAM": 0.0}, {"member": "S", "r²SCAN+rVV10": 1.0, "HSE06": 1.0, "DD-RSH-CAM": 1.0}, {"member": "Cl", "r²SCAN+rVV10": 2.0, "HSE06": 2.0, "DD-RSH-CAM": 2.0}, {"member": "Ge", "r²SCAN+rVV10": -1.0, "HSE06": -1.0, "DD-RSH-CAM": -1.0}, {"member": "Se", "r²SCAN+rVV10": 1.0, "HSE06": 1.0, "DD-RSH-CAM": 1.0}, {"member": "Br", "r²SCAN+rVV10": 2.0, "HSE06": 2.0, "DD-RSH-CAM": 2.0}, {"member": "Sn", "note": "At a charge of +1 the larger supercell gave no usable energy for its lowest state.", "r²SCAN+rVV10": -1.0, "HSE06": -1.0}, {"member": "Te", "r²SCAN+rVV10": 1.0, "HSE06": 1.0, "DD-RSH-CAM": 1.0}, {"member": "I", "r²SCAN+rVV10": 2.0, "HSE06": 2.0, "DD-RSH-CAM": 2.0}, {"member": "Bi", "r²SCAN+rVV10": 0.0, "HSE06": 0.0, "DD-RSH-CAM": 0.0}], "agreement": {"all methods": {"on_each_member's_sign": {"agree": 12, "disagree": 0, "too_close_to_tell": 5}, "on_each_pair's_order": {"agree": 111, "disagree": 0, "too_close_to_tell": 25}}, "HSE06 against r²SCAN+rVV10": {"on_each_member's_sign": {"agree": 12, "disagree": 0, "too_close_to_tell": 5}, "on_each_pair's_order": {"agree": 111, "disagree": 0, "too_close_to_tell": 25}, "mean_difference": 0.0, "mean_absolute_difference_as_percent_of_the_mean_size": 0.0, "mean_absolute_difference_in_changes_between_members_as_percent_of_their_mean_size": 0.0}, "DD-RSH-CAM against r²SCAN+rVV10": {"on_each_member's_sign": {"agree": 11, "disagree": 0, "too_close_to_tell": 5}, "on_each_pair's_order": {"agree": 98, "disagree": 0, "too_close_to_tell": 22}, "mean_difference": 0.0, "mean_absolute_difference_as_percent_of_the_mean_size": 0.0, "mean_absolute_difference_in_changes_between_members_as_percent_of_their_mean_size": 0.0}}}, {"quantity": "the distance from the guest to its nearest atom at that charge, in Å", "methods_and_checks": ["It is VASP's, in the first supercell, after a search in PBEsol, and wasn't checked against measurement. Each functional relaxes from the last one's structure, and stops once it's predicted to gain under 8 meV more (16 in r²SCAN, after its first step), so distances may be a few hundredths of an Å off its own minimum, or still the last one's."], "members": [{"member": "H", "r²SCAN+rVV10": 1.79}, {"member": "B", "r²SCAN+rVV10": 2.1}, {"member": "C", "r²SCAN+rVV10": 2.03}, {"member": "N", "r²SCAN+rVV10": 2.03}, {"member": "O", "r²SCAN+rVV10": 1.9}, {"member": "F", "r²SCAN+rVV10": 1.87}, {"member": "Si", "r²SCAN+rVV10": 2.43}, {"member": "P", "r²SCAN+rVV10": 2.42}, {"member": "S", "r²SCAN+rVV10": 2.47}, {"member": "Cl", "r²SCAN+rVV10": 2.41}, {"member": "Ge", "r²SCAN+rVV10": 2.45}, {"member": "Se", "r²SCAN+rVV10": 2.57}, {"member": "Br", "r²SCAN+rVV10": 2.76}, {"member": "Sn", "note": "At a charge of +1 the larger supercell gave no usable energy for its lowest state.", "r²SCAN+rVV10": 2.6}, {"member": "Te", "r²SCAN+rVV10": 2.72}, {"member": "I", "r²SCAN+rVV10": 2.88}, {"member": "Bi", "r²SCAN+rVV10": 2.7}]}]}